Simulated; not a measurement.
{"material": "I4₁md NbP(103) on R-3m RbSmS₂(10-14)", "family": "metals on semiconductors and insulators", "design": {"substrate": "RbSmS2", "film": "NbP", "fit": 1}, "method": "One abrupt interface between two stoichiometric slabs in vacuum, at 0 K, with the film strained to the substrate. Indices are on the axes of each space group's standard setting. Each crystal was relaxed beforehand in r²SCAN+rVV10 in VASP. The learned potential PET-MAD ranked its faces and endings, and with D3 chose the arrangement, and but for magnetic metals and some other magnets set the film's thinning and inner displacements and each slab's far face, which DFT holds as they are. r²SCAN+rVV10 in our DFT code (PAW, 480 eV, dipole correction) relaxed up to 6 Å on each side of the interface, and the same atoms of each slab alone, for up to three pairs of endings. The values are those of the pair with the highest work of separation less the cost of its two cuts, which is the potential's less what the bare slabs gain in DFT. Band edges are those of the unstrained bulk crystals in HSE06, plus any spin–orbit shift from r²SCAN in VASP, lined up by the atoms' potentials in each slab's middle, and followed to the interface along any field there.", "check_against_measurements": {"summary": "The barriers were compared with published measurements on 249 pairs, whatever face was measured and with a pair's two barriers related by its measured gap, and were 0.45 eV off for electrons and 0.53 for holes (root mean square), with the largest misses on wide gaps. Their differences between two substrates under one metal beat predicting none, though for electrons only narrowly without the gaps of over 5 eV, but those between two metals on one substrate didn't: they were 0.44 eV off against 0.38, though 70% of those measured at 0.2 eV or more had the right sign. The works were compared with those of 62 pairs, mostly from liquid drops on ceramics or glass and then raised by 28% (the median by which the solid metals' calculated surface energies exceed their liquids' measured surface tensions), and were 0.76 J/m² too high on average, most of all on nitrides, SiC and diamond, and their differences were worse than predicting none (1.04 against 0.54 J/m²). The dipole is unchecked. Where two metals' barriers were calculated to differ by 0.65 eV or more, the measured difference was typically a third of that, so a ranking of metals is the calculation's, and may not hold in real contacts. The 25 electron barriers that were calculated at 0.6 eV or less, with 1.5 eV or more for holes, were 0.5 eV too low on average. About a fifth of the library was added after this comparison: most of its magnets, ordered alloys and semimetals, every crystal of over 24 atoms, and those with Pr, Nd or a noble gas. Eleven electron barriers with those metals, seven of them Cr's, were then 0.77 eV off, or 0.43 without Cr on BN, which was 2.2 eV too low. Three more were stopped unfinished.", "properties": {"electron barrier": {"bar": "missed, with an error in a change of substrate of 0.63 eV, against a bar of 0.40 and 1.31 for predicting no change", "least_change_taken_as_resolved": "0.65 eV"}, "hole barrier": {"bar": "missed, with an error in a change of substrate of 0.80 eV, against a bar of 0.40 and 1.71 for predicting no change", "least_change_taken_as_resolved": "0.8 eV"}}, "failed": {"a barrier's change between two metals on one substrate": "an error of 0.44 eV, against a bar of 0.40 and 0.38 for predicting no change", "work of separation": "an error in a change of 1.04 J/m², against a bar of 0.45 and 0.54 for predicting no change"}}, "known_limit": "Against measurements of liquid metals on crystals with a gap, this method's works of separation did worse than predicting no change. They are those of ideal, clean faces, and can be many times the measured ones, above all on diamond, SiC and nitrides. Where our DFT code holds a lanthanide's 4f shell in the core, it uses pslibrary's PAW files with an added f projector. That projector was set by agreement with VASP, so a repeat in VASP isn't wholly independent.", "warnings": ["The 4f electrons of Sm are held in the core, as for a trivalent atom, by pslibrary's PAW files with an added f projector that was set by agreement with VASP.", "Nothing tests how far the two crystals would react in time, or whether this interface could be grown. Other faces, endings or oxygen contents can give very different values."], "substrate": {"formula": "RbSmS2", "space_group": "R-3m", "lattice_lengths_A": [4.138, 4.138, 22.897], "face": "(10-14)", "cells_in_the_ending": 1, "outer_planes_before_relaxing": "RbSmS, S at 0.4 Å", "on_the_relaxed_bare_face": "each element's outermost atom lies at a depth of 0.0 Å for Rb, 0.0 Å for S and 0.4 Å for Sm", "hse06_gap_eV": 3.09, "r2scan_rvv10_gap_without_spin_orbit_coupling_eV": 2.55, "spin_orbit_coupling_included": true, "bare_ionisation_energy_eV": 5.21, "bare_electron_affinity_eV": 2.12}, "film": {"formula": "NbP", "space_group": "I4_1md", "lattice_lengths_A": [3.334, 3.334, 11.399], "face": "(103)", "cells_in_the_ending": 1, "outer_planes_before_relaxing": "P, NbP at 0.6 Å, Nb at 1.3 Å, P at 2.5 Å", "on_the_relaxed_bare_face": "each element's outermost atom lies at a depth of 0.0 Å for P and 0.7 Å for Nb", "note": "The lattice lengths are the unstrained crystal's, and the bare levels the strained film's.", "bare_work_function_eV": 4.98}, "fit": "6 cells of NbP(103) on 4 of RbSmS₂(10-14), with [010] along [3-2-1-1], in 149.1 Å² and 216 atoms; the film is strained by +0.1% and −1.9% in the plane and +0.7% along its normal", "values": {"electron_barrier_eV": 1.31, "hole_barrier_eV": 1.78, "work_of_separation_J_per_m2": 0.63, "shortest_distance_across_A": 2.2, "interface_dipole_eV": 1.55}, "standard_errors": {}, "definitions": {"electron_barrier_eV": "The substrate's conduction edge less the Fermi level.", "hole_barrier_eV": "The Fermi level less the substrate's valence edge.", "work_of_separation_J_per_m2": "The energy to part the interface into two relaxed slabs, with the film still strained.", "shortest_distance_across_A": "The shortest distance between an atom of the substrate and one of the film.", "interface_dipole_eV": "How far joining raises the film's levels against the substrate's, from where a common vacuum level puts them."}, "search": ["the learned potential PET-MAD, with D3's dispersion, relaxed 32 placings, and has a work of separation of 0.76 J/m² for this one", "RbSmS₂ ends, before relaxing and in one cell of its face, in RbSmS, S at 0.4 Å", "NbP ends, before relaxing and in one cell of its face, in P, NbP at 0.6 Å, Nb at 1.3 Å, P at 2.5 Å", "the potential has no spin, and was given Y in place of Sm"], "other_endings": [], "bonding": "shortest distance across 2.20 Å (P–S, the film's atom first); contacts within 1.17 times their covalent radii and 0.7 Å of both atoms' shortest: P–S 0.7 per nm² at 2.20 Å, Nb–S 2.0 per nm² at 2.63–3.08 Å, P–Sm 4.0 per nm² at 2.85–3.30 Å, P–Rb 5.4 per nm² at 3.26–3.81 Å, Nb–Rb 2.7 per nm² at 3.37–4.02 Å", "structure": {"cell_A": [[4.138, 9.005, 0.0], [-12.415, 9.005, 0.0], [0.0, 0.0, 43.2]], "symbols": "S Rb Sm S S Rb Sm S S Rb Sm S S Rb Sm S S Rb Sm S S Rb Sm S S Rb Sm S S Rb Sm S S Rb Sm S S Rb Sm S S Rb Sm S S Rb Sm S S Rb Sm S S Rb Sm S S Rb Sm S S Rb Sm S S Rb Sm S S Rb Sm S S Rb Sm S S Rb Sm S S Rb Sm S S Rb Sm S S Rb Sm S S Rb Sm S Nb Nb P P Nb Nb P P Nb Nb P P Nb Nb P P Nb Nb P P Nb Nb P P Nb Nb P P Nb Nb P P Nb Nb P P Nb Nb P P Nb Nb P P Nb Nb P P Nb Nb P P Nb Nb P P Nb Nb P P Nb Nb P P Nb Nb P P Nb Nb P P Nb Nb P P Nb Nb P P Nb Nb P P Nb Nb P P Nb Nb P P Nb Nb P P Nb Nb P P Nb Nb P P Nb Nb P P Nb Nb P P Nb Nb P P Nb Nb P P", "substrate_atoms": 96, "positions_from_the_learned_potential_A": [[-8.27, 11.27, 7.33], [-10.34, 8.54, 7.31], [-6.21, 12.98, 7.75], [-4.14, 14.89, 7.75], [-6.21, 13.09, 10.38], [-8.28, 10.41, 10.49], [-8.28, 14.99, 10.5], [-10.35, 7.82, 10.71], [-8.28, 14.9, 13.26], [-6.21, 12.3, 13.48], [-10.35, 7.8, 13.48], [-4.14, 9.71, 13.69], [-10.35, 7.79, 16.3], [-8.28, 14.21, 16.51], [-8.28, 9.7, 16.51], [-6.21, 11.61, 16.73], [-8.28, 9.68, 19.26], [-6.21, 16.03, 19.39], [-6.19, 11.57, 19.45], [-4.08, 13.44, 19.69], [-6.06, 11.49, 22.14], [-8.14, 8.88, 22.47], [-8.14, 13.18, 22.44], [-6.19, 15.14, 22.35], [-4.14, 11.27, 7.33], [-6.2, 8.54, 7.31], [-2.07, 12.98, 7.75], [-4.14, 5.89, 7.75], [-2.07, 13.09, 10.38], [-4.14, 10.41, 10.49], [-4.14, 14.99, 10.5], [-6.21, 7.82, 10.71], [-4.14, 14.9, 13.26], [-2.07, 12.3, 13.48], [-6.21, 7.8, 13.48], [-0.0, 9.71, 13.69], [-6.21, 7.79, 16.3], [-4.14, 14.21, 16.51], [-4.14, 9.7, 16.51], [-2.07, 11.61, 16.73], [-4.11, 9.7, 19.24], [-6.19, 7.09, 19.55], [-2.07, 11.58, 19.47], [-4.13, 4.44, 19.59], [-2.08, 11.69, 22.31], [-4.07, 9.05, 22.39], [-4.16, 13.45, 22.44], [-5.92, 6.3, 22.88], [0.0, 2.27, 7.33], [2.07, 8.54, 7.31], [-10.35, 12.98, 7.75], [-8.27, 14.89, 7.75], [-10.34, 13.09, 10.38], [0.0, 1.41, 10.49], [-0.0, 5.98, 10.5], [2.07, 7.82, 10.71], [0.0, 5.89, 13.26], [-10.35, 12.3, 13.48], [2.07, 7.8, 13.48], [-8.28, 9.71, 13.69], [2.07, 7.79, 16.3], [0.0, 5.2, 16.51], [0.0, 0.7, 16.51], [-10.35, 11.61, 16.73], [-0.04, 0.65, 19.24], [2.08, 6.96, 19.56], [-10.4, 11.51, 19.54], [-8.34, 13.33, 19.72], [-10.56, 11.3, 22.33], [4.0, 8.78, 22.36], [-0.01, 4.18, 22.79], [2.22, 5.84, 23.01], [0.0, 11.27, 7.33], [-2.06, 8.54, 7.31], [-2.07, 3.98, 7.75], [0.0, 5.89, 7.75], [-2.07, 4.09, 10.38], [0.0, 10.41, 10.49], [-4.14, 5.98, 10.5], [-2.07, 7.82, 10.71], [-4.14, 5.89, 13.26], [-2.07, 3.3, 13.48], [-2.07, 7.8, 13.48], [-0.0, 0.71, 13.69], [-2.07, 7.79, 16.3], [-4.14, 5.2, 16.51], [0.0, 9.7, 16.51], [-2.07, 2.61, 16.73], [0.0, 9.7, 19.26], [-2.03, 7.07, 19.48], [-2.04, 2.58, 19.47], [0.02, 4.42, 19.9], [-2.12, 2.52, 22.15], [0.24, 8.8, 22.42], [-4.11, 4.39, 22.27], [-2.05, 6.35, 22.7], [-0.93, 9.93, 35.8], [-3.94, 11.27, 35.37], [1.47, 10.65, 35.89], [-1.67, 12.07, 34.94], [0.94, 9.1, 33.78], [-1.96, 10.39, 33.03], [-4.31, 11.38, 32.99], [0.4, 11.15, 32.39], [-3.24, 12.71, 31.14], [0.04, 9.51, 30.5], [-2.28, 10.49, 30.51], [-5.21, 11.79, 29.85], [-1.23, 11.83, 28.62], [-4.17, 13.13, 27.94], [-0.29, 9.59, 28.01], [-3.21, 10.92, 27.39], [0.75, 10.9, 26.12], [-2.2, 12.18, 25.49], [-4.48, 13.23, 25.38], [-1.3, 9.97, 24.94], [-7.14, 14.43, 35.8], [2.27, 6.77, 35.37], [-4.74, 15.15, 35.89], [-7.88, 16.57, 34.94], [-5.26, 13.6, 33.78], [-8.17, 14.89, 33.03], [1.9, 6.88, 32.99], [-5.81, 15.66, 32.39], [2.97, 8.21, 31.14], [-6.17, 14.01, 30.5], [-8.49, 14.99, 30.51], [0.99, 7.28, 29.86], [-7.44, 16.34, 28.62], [2.04, 8.64, 27.98], [-6.48, 14.11, 28.0], [-9.46, 15.39, 27.41], [-5.43, 15.49, 26.13], [-8.38, 16.74, 25.69], [1.74, 8.7, 25.45], [-7.45, 14.59, 24.94], [-2.31, 6.92, 35.8], [-5.32, 8.27, 35.37], [0.09, 7.65, 35.89], [-3.05, 9.07, 34.94], [-0.44, 6.1, 33.78], [-3.34, 7.39, 33.03], [-5.69, 8.38, 32.99], [-0.98, 8.15, 32.39], [-4.62, 9.71, 31.14], [-1.34, 6.5, 30.5], [-3.66, 7.49, 30.51], [-6.59, 8.78, 29.86], [-2.62, 8.81, 28.62], [-5.55, 10.12, 27.97], [-1.68, 6.58, 28.0], [-4.62, 7.84, 27.36], [-0.62, 7.93, 26.15], [-3.53, 9.21, 25.68], [-5.84, 10.18, 25.44], [-2.65, 6.97, 24.76], [-8.52, 11.43, 35.8], [0.89, 3.77, 35.37], [-6.12, 12.15, 35.89], [-9.26, 13.57, 34.94], [-6.64, 10.6, 33.78], [-9.54, 11.89, 33.03], [0.52, 3.88, 32.99], [-7.19, 12.65, 32.39], [1.59, 5.21, 31.14], [-7.55, 11.01, 30.5], [-9.87, 11.99, 30.51], [-0.38, 4.28, 29.86], [-8.81, 13.33, 28.64], [0.64, 5.62, 27.97], [-7.84, 11.12, 27.99], [-10.78, 12.43, 27.31], [-6.8, 12.47, 26.1], [-9.78, 13.86, 25.44], [0.26, 5.71, 25.45], [-8.81, 11.64, 24.88], [-3.69, 3.92, 35.8], [-6.7, 5.27, 35.37], [-1.29, 4.65, 35.89], [-4.43, 6.07, 34.94], [-1.82, 3.1, 33.78], [-4.72, 4.38, 33.03], [-7.07, 5.38, 32.99], [-2.36, 5.15, 32.39], [-6.0, 6.71, 31.14], [-2.72, 3.5, 30.5], [-5.04, 4.49, 30.51], [-3.84, 14.77, 29.86], [-4.0, 5.8, 28.63], [-6.93, 7.12, 27.98], [-3.04, 3.57, 28.0], [-5.98, 4.89, 27.29], [-2.02, 4.91, 26.14], [-5.04, 6.26, 25.38], [-7.3, 7.29, 25.5], [-4.05, 4.02, 24.99], [-9.9, 8.42, 35.8], [-0.49, 0.77, 35.37], [-7.5, 9.15, 35.89], [-10.64, 10.57, 34.94], [-8.02, 7.6, 33.78], [-10.92, 8.89, 33.03], [-0.86, 0.88, 32.99], [-8.57, 9.65, 32.39], [0.21, 2.21, 31.14], [-8.93, 8.01, 30.5], [-11.25, 8.99, 30.51], [-1.76, 1.28, 29.86], [-10.18, 10.36, 28.62], [-0.71, 2.64, 27.95], [-9.24, 8.12, 28.0], [-12.16, 9.46, 27.38], [-8.21, 9.5, 26.12], [-11.12, 10.81, 25.47], [-1.05, 2.7, 25.38], [-10.3, 8.57, 24.92]], "relaxed_positions_A": [[-8.27, 11.27, 7.33], [-10.34, 8.54, 7.31], [-6.21, 12.98, 7.75], [-4.14, 14.89, 7.75], [-6.21, 13.09, 10.38], [-8.28, 10.41, 10.49], [-8.28, 14.99, 10.5], [-10.35, 7.82, 10.71], [-8.28, 14.9, 13.26], [-6.21, 12.3, 13.48], [-10.35, 7.8, 13.48], [-4.14, 9.71, 13.69], [-10.35, 7.79, 16.3], [-8.28, 14.21, 16.51], [-8.28, 9.7, 16.51], [-6.21, 11.61, 16.73], [-8.26, 9.72, 19.34], [-6.17, 16.1, 19.44], [-6.19, 11.62, 19.53], [-4.07, 13.53, 19.75], [-6.05, 11.57, 22.3], [-8.17, 8.99, 22.67], [-8.12, 13.31, 22.6], [-6.12, 15.34, 22.46], [-4.14, 11.27, 7.33], [-6.2, 8.54, 7.31], [-2.07, 12.98, 7.75], [-4.14, 5.89, 7.75], [-2.07, 13.09, 10.38], [-4.14, 10.41, 10.49], [-4.14, 14.99, 10.5], [-6.21, 7.82, 10.71], [-4.14, 14.9, 13.26], [-2.07, 12.3, 13.48], [-6.21, 7.8, 13.48], [0.0, 9.71, 13.69], [-6.21, 7.79, 16.3], [-4.14, 14.21, 16.51], [-4.14, 9.7, 16.51], [-2.07, 11.61, 16.73], [-4.12, 9.7, 19.33], [-6.21, 7.15, 19.63], [-2.05, 11.6, 19.54], [-4.11, 4.54, 19.68], [-2.06, 11.67, 22.36], [-4.06, 9.13, 22.51], [-4.14, 13.57, 22.58], [-5.9, 6.37, 23.07], [0.0, 2.27, 7.33], [2.07, 8.54, 7.31], [-10.35, 12.98, 7.75], [-8.27, 14.89, 7.75], [-10.34, 13.09, 10.38], [0.0, 1.41, 10.49], [-0.0, 5.98, 10.5], [2.07, 7.82, 10.71], [0.0, 5.89, 13.26], [-10.35, 12.3, 13.48], [2.07, 7.8, 13.48], [-8.28, 9.71, 13.69], [2.07, 7.79, 16.3], [0.0, 5.2, 16.51], [0.0, 0.7, 16.51], [-10.35, 11.61, 16.73], [-0.01, 0.69, 19.3], [2.1, 7.09, 19.61], [-10.36, 11.63, 19.58], [-8.29, 13.51, 19.79], [-10.44, 11.46, 22.31], [4.1, 8.91, 22.41], [0.02, 4.25, 23.03], [2.36, 6.12, 23.53], [0.0, 11.27, 7.33], [-2.06, 8.54, 7.31], [-2.07, 3.98, 7.75], [0.0, 5.89, 7.75], [-2.07, 4.09, 10.38], [0.0, 10.41, 10.49], [-4.14, 5.98, 10.5], [-2.07, 7.82, 10.71], [-4.14, 5.89, 13.26], [-2.07, 3.3, 13.48], [-2.07, 7.8, 13.48], [0.0, 0.71, 13.69], [-2.07, 7.79, 16.3], [-4.14, 5.2, 16.51], [0.0, 9.7, 16.51], [-2.07, 2.61, 16.73], [0.04, 9.71, 19.34], [-2.04, 7.13, 19.57], [-2.0, 2.64, 19.54], [0.02, 4.58, 20.01], [-2.05, 2.56, 22.3], [0.25, 8.92, 22.56], [-4.1, 4.41, 22.42], [-2.03, 6.45, 22.94], [-1.04, 9.81, 36.06], [-4.05, 11.15, 35.62], [1.36, 10.53, 36.14], [-1.78, 11.95, 35.2], [0.83, 8.98, 34.03], [-2.07, 10.27, 33.28], [-4.42, 11.26, 33.25], [0.29, 11.04, 32.65], [-3.35, 12.6, 31.4], [-0.07, 9.39, 30.75], [-2.39, 10.37, 30.76], [-5.33, 11.67, 30.1], [-1.35, 11.72, 28.86], [-4.28, 13.02, 28.18], [-0.4, 9.48, 28.24], [-3.32, 10.79, 27.63], [0.64, 10.83, 26.36], [-2.32, 12.09, 25.73], [-4.61, 13.11, 25.63], [-1.45, 9.88, 25.18], [-7.25, 14.31, 36.06], [2.16, 6.65, 35.62], [-4.85, 15.03, 36.14], [-7.99, 16.45, 35.2], [-5.37, 13.48, 34.03], [-8.27, 14.77, 33.28], [1.79, 6.76, 33.25], [-5.92, 15.54, 32.65], [2.86, 8.09, 31.4], [-6.28, 13.89, 30.75], [-8.6, 14.87, 30.76], [0.87, 7.17, 30.11], [-7.55, 16.22, 28.87], [1.92, 8.52, 28.22], [-6.59, 13.99, 28.25], [-9.54, 15.28, 27.64], [-5.55, 15.36, 26.36], [-8.56, 16.59, 25.78], [1.59, 8.64, 25.7], [-7.56, 14.41, 25.25], [-2.42, 6.81, 36.06], [-5.42, 8.15, 35.62], [-0.02, 7.53, 36.14], [-3.16, 8.95, 35.2], [-0.55, 5.98, 34.03], [-3.45, 7.27, 33.28], [-5.8, 8.26, 33.25], [-1.09, 8.03, 32.65], [-4.73, 9.59, 31.4], [-1.45, 6.39, 30.75], [-3.77, 7.37, 30.76], [-6.71, 8.66, 30.12], [-2.74, 8.71, 28.87], [-5.67, 10.0, 28.21], [-1.79, 6.48, 28.23], [-4.72, 7.74, 27.6], [-0.71, 7.82, 26.36], [-3.65, 9.09, 25.86], [-5.93, 10.08, 25.67], [-2.78, 6.88, 24.97], [-8.63, 11.31, 36.06], [0.78, 3.65, 35.62], [-6.23, 12.03, 36.14], [-9.37, 13.45, 35.2], [-6.75, 10.48, 34.03], [-9.65, 11.77, 33.28], [0.41, 3.76, 33.25], [-7.3, 12.54, 32.65], [1.48, 5.09, 31.4], [-7.66, 10.89, 30.75], [-9.98, 11.87, 30.76], [-0.5, 4.16, 30.11], [-8.92, 13.22, 28.89], [0.53, 5.51, 28.22], [-7.97, 10.98, 28.24], [-10.92, 12.31, 27.64], [-6.9, 12.31, 26.37], [-9.9, 13.69, 25.75], [0.14, 5.55, 25.72], [-8.95, 11.53, 25.12], [-3.8, 3.8, 36.06], [-6.8, 5.15, 35.62], [-1.4, 4.53, 36.14], [-4.54, 5.95, 35.2], [-1.92, 2.98, 34.03], [-4.83, 4.27, 33.28], [-7.18, 5.26, 33.25], [-2.47, 5.03, 32.65], [-6.1, 6.59, 31.4], [-2.83, 3.39, 30.75], [-5.15, 4.37, 30.76], [-3.95, 14.66, 30.11], [-4.12, 5.7, 28.88], [-7.04, 7.01, 28.22], [-3.15, 3.47, 28.25], [-6.08, 4.78, 27.55], [-2.15, 4.8, 26.36], [-5.15, 6.2, 25.58], [-7.44, 7.14, 25.76], [-4.22, 3.94, 25.23], [-10.01, 8.31, 36.06], [-0.6, 0.65, 35.62], [-7.61, 9.03, 36.14], [-10.75, 10.45, 35.2], [-8.13, 7.48, 34.03], [-11.03, 8.77, 33.28], [-0.97, 0.76, 33.25], [-8.68, 9.54, 32.65], [0.1, 2.09, 31.4], [-9.04, 7.89, 30.75], [-11.36, 8.87, 30.76], [-1.88, 1.16, 30.11], [-10.31, 10.22, 28.87], [-0.84, 2.51, 28.2], [-9.35, 8.0, 28.24], [-12.29, 9.29, 27.59], [-8.33, 9.36, 26.34], [-11.23, 10.71, 25.8], [-1.16, 2.6, 25.64], [-10.48, 8.48, 25.18]], "largest_force_eV_per_A": 0.039}, "run_times": ["structure search with the learned potential PET-MAD and D3 (216 atoms): 278 s on 16 vCPUs (AMD EPYC).", "r²SCAN+rVV10 potentials and edges of a bulk crystal in our DFT code (4 atoms): 11 s on 16 vCPUs (AMD EPYC).", "HSE06 band edges of a bulk crystal in our DFT code (4 atoms): 29 s on 16 vCPUs (AMD EPYC).", "r²SCAN+rVV10 relaxation of a slab in our DFT code, 4 runs (96 to 216 atoms): 129 to 3,769 s each on 16 vCPUs (AMD EPYC, Intel Xeon).", "r²SCAN+rVV10 single point of a slab in our DFT code (216 atoms): 201 s on 60 vCPUs (Intel Xeon).", "r²SCAN+rVV10 single point of a slab in our DFT code, 2 runs (96 to 120 atoms): 194 to 216 s each on 16 vCPUs (Intel Xeon)."]}